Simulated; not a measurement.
{"series": "Adsorption of the methylchlorosilanes on bare α-Al₂O₃(0001), beyond DFT", "what_changes": "the number of Cl", "about": "These values are gathered from the members' own records, and the series may have further members that aren't given here. A pair of members is compared in the methods that have both. The methods disagree on it if two put it in opposite orders, each by more than any stated margin, and it's otherwise too close to tell if one is within that margin. Signs are counted likewise. A percentage is null where the mean size is within the margin. Agreement between methods doesn't show that they're right.", "quantities": [{"quantity": "adsorption energy, in eV", "methods_and_checks": ["Plane-wave PAW DFT, with one adsorbate in a periodic slab's cell. A learned potential proposed the poses, r²SCAN+rVV10 relaxed the best, and the other functionals took its lowest structure, which they relaxed again on metals and left as it was elsewhere, so another form may be lower in them. Each value is for the lowest structure found in which the adsorbate stays whole, counted from the clean slab and the free adsorbate, and is negative for binding. A member that reacted in every start, or in effect in its lowest structure, is missing. Reactions weren't searched for and no barrier was calculated, so a member with no remark on a lower product may be only metastable too. Members can also differ in their cell, as each one's coverage shows, and unlike surfaces in their slab's thickness and in how fully they're ended. The methods beyond DFT are single points on r²SCAN+rVV10's structures. The RPA takes the whole slab and PBEsol's orbitals, and rSE adds renormalised single excitations. A CCSD(T)-corrected value is RPA+rSE's on the slab, or failing that r²SCAN+rVV10's, plus CCSD(T)'s difference from it on a capped cluster."], "members": [{"member": "SiMe3Cl", "note": "0.7 per nm²; Cl bonded to the surface's Al at 2.36 Å; the search also met a lower product of a reaction, at -2.12 eV in r²SCAN+rVV10; in r²SCAN+rVV10 its class is unchecked against measurements; in RPA+rSE its class is unchecked against measurements", "RPA+rSE": -1.04, "RPA": -0.88, "r²SCAN+rVV10": -1.13, "rev-vdW-DF2": -1.01, "RPBE-D3": -1.07, "HSE06-D3": -1.31, "ωB97M-V": -1.15}, {"member": "SiCl4", "note": "0.7 per nm²; Cl bonded to the surface's Al at 2.48 Å; the search also met a lower product of a reaction, at -2.23 eV in r²SCAN+rVV10; in r²SCAN+rVV10 its class is unchecked against measurements; in RPA+rSE its class is unchecked against measurements", "RPA+rSE": -0.66, "RPA": -0.49, "r²SCAN+rVV10": -0.71, "rev-vdW-DF2": -0.61, "RPBE-D3": -0.64, "HSE06-D3": -0.9, "ωB97M-V": -0.74}], "agreement": {"margin": 0.05, "all methods": {"on_each_member's_sign": {"agree": 2, "disagree": 0}, "on_each_pair's_order": {"agree": 1, "disagree": 0}}, "RPA against RPA+rSE": {"on_each_member's_sign": {"agree": 2, "disagree": 0}, "on_each_pair's_order": {"agree": 1, "disagree": 0}, "mean_difference": 0.165, "mean_absolute_difference_as_percent_of_the_mean_size": 19.4, "mean_absolute_difference_in_changes_between_members_as_percent_of_their_mean_size": 2.6}, "r²SCAN+rVV10 against RPA+rSE": {"on_each_member's_sign": {"agree": 2, "disagree": 0}, "on_each_pair's_order": {"agree": 1, "disagree": 0}, "mean_difference": -0.07, "mean_absolute_difference_as_percent_of_the_mean_size": 8.2, "mean_absolute_difference_in_changes_between_members_as_percent_of_their_mean_size": 10.5}, "rev-vdW-DF2 against RPA+rSE": {"on_each_member's_sign": {"agree": 2, "disagree": 0}, "on_each_pair's_order": {"agree": 1, "disagree": 0}, "mean_difference": 0.04, "mean_absolute_difference_as_percent_of_the_mean_size": 4.7, "mean_absolute_difference_in_changes_between_members_as_percent_of_their_mean_size": 5.3}, "RPBE-D3 against RPA+rSE": {"on_each_member's_sign": {"agree": 2, "disagree": 0}, "on_each_pair's_order": {"agree": 1, "disagree": 0}, "mean_difference": -0.005, "mean_absolute_difference_as_percent_of_the_mean_size": 2.9, "mean_absolute_difference_in_changes_between_members_as_percent_of_their_mean_size": 13.2}, "HSE06-D3 against RPA+rSE": {"on_each_member's_sign": {"agree": 2, "disagree": 0}, "on_each_pair's_order": {"agree": 1, "disagree": 0}, "mean_difference": -0.255, "mean_absolute_difference_as_percent_of_the_mean_size": 30.0, "mean_absolute_difference_in_changes_between_members_as_percent_of_their_mean_size": 7.9}, "ωB97M-V against RPA+rSE": {"on_each_member's_sign": {"agree": 2, "disagree": 0}, "on_each_pair's_order": {"agree": 1, "disagree": 0}, "mean_difference": -0.095, "mean_absolute_difference_as_percent_of_the_mean_size": 11.2, "mean_absolute_difference_in_changes_between_members_as_percent_of_their_mean_size": 7.9}}}]}